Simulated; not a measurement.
{"formula": "Gd5O4(TeO3)2Br3", "space_group": "C2/m", "property": "magnetic ground state among collinear orders", "method": {"name": "r²SCAN", "program": "dft", "known_error": "On compounds whose moments are Gd's in our tests, it told rightly whether a magnet has a net moment or is an antiferromagnet in 74 of 88, and gave a net moment to 14 of the 68 antiferromagnets. Its competing phases and elements may have used any of our builds. Put on one zero, their energies agreed within 0.13 meV per atom in nine of ten, but about one magnetic run in fifty ended in another state."}, "notes": ["The moments are spins alone, and a site's is that within a sphere whose radius is about 0.4 of its atom's shortest bond.", "A label such as Gd1 counts that element's sites, in the structure's order.", "The values with spin–orbit coupling rest on a further run, with no atom moved and the spins started along c. All the others leave it out.", "The gap in r²SCAN is typically 20 to 30% too narrow, by our tests."], "caution": "Some of these results are doubtful; see the notes after them.", "values": {"magnetic_order": "antiferromagnetic", "kind_of_order_is_decided_in_this_method": false, "net_moment_μB_per_formula_unit": 0.0, "site_moments_μB": {"Gd1": [6.88, -6.88], "Gd2": [6.85, -6.85], "Gd3": [6.82, -6.82]}, "with_spin_orbit": {"sizes_of_spin_moments_μB": {"Gd": 6.82}}, "without_it_on_the_same_k_points": {"sizes_of_spin_moments_μB": {"Gd": 6.84}}, "list_of_orders": [{"order": "the ground state's order (spins opposed in all of the Gd2–Gd3 pairs at 3.57 Å, all of the Gd2–Gd2 pairs at 3.60 Å, all of the Gd1–Gd2 pairs at 3.76 Å and all of the Gd3–Gd3 pairs at 6.45 Å)", "energy_meV_per_magnetic_atom": -3.1}, {"order": "spins opposed in all of the Gd2–Gd3 pairs at 3.57 Å, all of the Gd2–Gd2 pairs at 3.60 Å, all of the Gd1–Gd2 pairs at 3.76 Å and none of the Gd3–Gd3 pairs at 6.45 Å", "energy_meV_per_magnetic_atom": -3.0}, {"order": "spins opposed in all of the Gd2–Gd3 pairs at 3.57 Å, half of the Gd2–Gd2 pairs at 3.60 Å, all of the Gd1–Gd2 pairs at 3.76 Å and all of the Gd3–Gd3 pairs at 6.45 Å", "energy_meV_per_magnetic_atom": -2.8}, {"order": "parallel spins", "energy_meV_per_magnetic_atom": 0}]}, "structure": {"cell": {"a": 12.487, "b": 5.581, "c": 10.329, "beta": 92.01}, "sites": [["Gd", "2a", 0, 0, 0], ["Gd", "4i", 0.293, 0, 0.0988], ["Gd", "4i", 0.3942, 0, 0.7804], ["Te", "4i", 0.0797, 0, 0.6823], ["Br", "2d", 0, 0.5, 0.5], ["Br", "4i", 0.1782, 0, 0.3574], ["O", "4i", 0.2212, 0, 0.7371], ["O", "8j", 0.0462, 0.2437, 0.8038], ["O", "8j", 0.1468, 0.2521, 0.0554]], "relaxed_in": "r²SCAN", "starting_structure": "a guess, made by putting other elements into another crystal's structure, and relaxing or resizing it with learned potentials"}, "ground_state": {"method": "r²SCAN", "program": "dft", "energy_above_hull_meV_per_atom": 0}, "notes_on_the_results": {"notes": ["By their coarse meshes of k-points, the list's energies can be several meV off.", "The magnetic order is undecided, since the lowest states are too close to rank with confidence. One of them has a net moment of 7.0 μB per formula unit, and the values are for another. Spins are opposed in all of the Gd2–Gd3 pairs at 3.57 Å and in all of the Gd2–Gd2 pairs at 3.60 Å. The pairs that Br bridges at over 140° are Gd–Br–Gd at 6.45 Å (180°), all opposed.", "This is the lowest state found from 30 collinear starts. The list's distances and energies, per Gd, are from rougher runs with fewer k-points, on the structure relaxed from parallel spins. With the full k-points, and relaxed only where that promised a gain, this state lies 3.1 meV per Gd below parallel spins. Relaxing this order promised next to no gain, so its structure is the one to which the parallel start relaxed. The list leaves out further states, from −2.7 up."]}}